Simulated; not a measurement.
{"series": "Diffusion of Br along the Σ11 (113)[1-10] symmetric tilt boundary of metals", "what_changes": "the host", "about": "These values are gathered from the members' own records, and the series may have further members that aren't given here. A pair of members is compared in the methods that have both. The methods disagree on it if two put it in opposite orders, each by more than any stated margin, and it's otherwise too close to tell if one is within that margin. Signs are counted likewise. A percentage is null where the mean size is within the margin. Agreement between methods doesn't show that they're right.", "quantities": [{"quantity": "activation energy in the easiest direction, in eV", "methods_and_checks": ["r²SCAN forms and saddles in the DFT code, from a learned potential's search, with the other methods as single points on those structures, scaled to their own lattices. They're at 0 K, with one defect in a small periodic cell. Each activation energy counts from the lowest state in its own cell, so a boundary that binds the mover can have a higher one than the crystal and still carry more. H, B, C, N and O were made to travel only as interstitials. This sort missed its lab check, of activation energies in metals. Differences between guests in one metal were off by 0.41 eV, or 148% of their measured size. Differences between metals' self-diffusion were off by 0.50 eV, or 54% of their measured size. Most guests' measurements are of the triple product, which includes segregation, and were compared with the route's top over the guest in the perfect crystal. The median of three of our higher-energy boundaries stood for a polycrystal. Each was taken in its easiest direction, though a real polycrystal needs the harder ones too."], "members": [{"member": "Cu (fcc)", "r²SCAN": 1.17, "PBEsol": 1.25, "RPBE": 1.02}, {"member": "Rh (fcc)", "r²SCAN": 2.21, "PBEsol": 2.46, "RPBE": 2.05}, {"member": "Ir (fcc)", "r²SCAN": 2.7, "PBEsol": 2.75, "RPBE": 2.49}], "agreement": {"margin": 0.05, "all methods": {"on_each_member's_sign": {"agree": 3, "disagree": 0}, "on_each_pair's_order": {"agree": 3, "disagree": 0}}, "PBEsol against r²SCAN": {"on_each_member's_sign": {"agree": 3, "disagree": 0}, "on_each_pair's_order": {"agree": 3, "disagree": 0}, "mean_difference": 0.127, "mean_absolute_difference_as_percent_of_the_mean_size": 6.2, "mean_absolute_difference_in_changes_between_members_as_percent_of_their_mean_size": 13.1}, "RPBE against r²SCAN": {"on_each_member's_sign": {"agree": 3, "disagree": 0}, "on_each_pair's_order": {"agree": 3, "disagree": 0}, "mean_difference": -0.173, "mean_absolute_difference_as_percent_of_the_mean_size": 8.6, "mean_absolute_difference_in_changes_between_members_as_percent_of_their_mean_size": 3.9}}}, {"quantity": "segregation energy of the lowest state, in eV (negative where it's bound)", "methods_and_checks": ["r²SCAN forms and saddles in the DFT code, from a learned potential's search, with the other methods as single points on those structures, scaled to their own lattices. They're at 0 K, with one defect in a small periodic cell. Each activation energy counts from the lowest state in its own cell, so a boundary that binds the mover can have a higher one than the crystal and still carry more. H, B, C, N and O were made to travel only as interstitials. This sort missed its lab check, of activation energies in metals. Differences between guests in one metal were off by 0.41 eV, or 148% of their measured size. Differences between metals' self-diffusion were off by 0.50 eV, or 54% of their measured size. Most guests' measurements are of the triple product, which includes segregation, and were compared with the route's top over the guest in the perfect crystal. The median of three of our higher-energy boundaries stood for a polycrystal. Each was taken in its easiest direction, though a real polycrystal needs the harder ones too."], "members": [{"member": "Cu (fcc)", "r²SCAN": -0.51, "PBEsol": -0.46, "RPBE": -0.44}, {"member": "Rh (fcc)", "r²SCAN": -0.74, "PBEsol": -0.71, "RPBE": -0.66}, {"member": "Ir (fcc)", "r²SCAN": -1.42, "PBEsol": -1.03, "RPBE": -1.21}], "agreement": {"margin": 0.05, "all methods": {"on_each_member's_sign": {"agree": 3, "disagree": 0}, "on_each_pair's_order": {"agree": 3, "disagree": 0}}, "PBEsol against r²SCAN": {"on_each_member's_sign": {"agree": 3, "disagree": 0}, "on_each_pair's_order": {"agree": 3, "disagree": 0}, "mean_difference": 0.157, "mean_absolute_difference_as_percent_of_the_mean_size": 17.6, "mean_absolute_difference_in_changes_between_members_as_percent_of_their_mean_size": 39.6}, "RPBE against r²SCAN": {"on_each_member's_sign": {"agree": 3, "disagree": 0}, "on_each_pair's_order": {"agree": 3, "disagree": 0}, "mean_difference": 0.12, "mean_absolute_difference_as_percent_of_the_mean_size": 13.5, "mean_absolute_difference_in_changes_between_members_as_percent_of_their_mean_size": 15.4}}}, {"quantity": "activation energy in the easiest direction less the perfect crystal's, in eV", "methods_and_checks": ["r²SCAN forms and saddles in the DFT code, from a learned potential's search, with the other methods as single points on those structures, scaled to their own lattices. They're at 0 K, with one defect in a small periodic cell. Each activation energy counts from the lowest state in its own cell, so a boundary that binds the mover can have a higher one than the crystal and still carry more. H, B, C, N and O were made to travel only as interstitials. This sort missed its lab check, of activation energies in metals. Differences between guests in one metal were off by 0.41 eV, or 148% of their measured size. Differences between metals' self-diffusion were off by 0.50 eV, or 54% of their measured size. Most guests' measurements are of the triple product, which includes segregation, and were compared with the route's top over the guest in the perfect crystal. The median of three of our higher-energy boundaries stood for a polycrystal. Each was taken in its easiest direction, though a real polycrystal needs the harder ones too."], "members": [{"member": "Cu (fcc)", "r²SCAN": -0.27, "PBEsol": -0.34, "RPBE": -0.23}, {"member": "Rh (fcc)", "r²SCAN": -0.68, "PBEsol": -0.86, "RPBE": -0.67}, {"member": "Ir (fcc)", "r²SCAN": -0.39, "PBEsol": -0.85, "RPBE": -0.49}], "agreement": {"margin": 0.05, "all methods": {"on_each_member's_sign": {"agree": 3, "disagree": 0}, "on_each_pair's_order": {"agree": 2, "disagree": 0, "too_close_to_tell": 1}}, "PBEsol against r²SCAN": {"on_each_member's_sign": {"agree": 3, "disagree": 0}, "on_each_pair's_order": {"agree": 2, "disagree": 0, "too_close_to_tell": 1}, "mean_difference": -0.237, "mean_absolute_difference_as_percent_of_the_mean_size": 53.0, "mean_absolute_difference_in_changes_between_members_as_percent_of_their_mean_size": 95.1}, "RPBE against r²SCAN": {"on_each_member's_sign": {"agree": 3, "disagree": 0}, "on_each_pair's_order": {"agree": 3, "disagree": 0}, "mean_difference": -0.0167, "mean_absolute_difference_as_percent_of_the_mean_size": 11.2, "mean_absolute_difference_in_changes_between_members_as_percent_of_their_mean_size": 34.1}}}, {"quantity": "activation energy of that mover's dilute flux in the easiest direction less the perfect crystal's, in eV (with the segregation energy counted)", "methods_and_checks": ["r²SCAN forms and saddles in the DFT code, from a learned potential's search, with the other methods as single points on those structures, scaled to their own lattices. They're at 0 K, with one defect in a small periodic cell. Each activation energy counts from the lowest state in its own cell, so a boundary that binds the mover can have a higher one than the crystal and still carry more. H, B, C, N and O were made to travel only as interstitials. This sort missed its lab check, of activation energies in metals. Differences between guests in one metal were off by 0.41 eV, or 148% of their measured size. Differences between metals' self-diffusion were off by 0.50 eV, or 54% of their measured size. Most guests' measurements are of the triple product, which includes segregation, and were compared with the route's top over the guest in the perfect crystal. The median of three of our higher-energy boundaries stood for a polycrystal. Each was taken in its easiest direction, though a real polycrystal needs the harder ones too."], "members": [{"member": "Cu (fcc)", "r²SCAN": -0.79, "PBEsol": -0.79, "RPBE": -0.67}, {"member": "Rh (fcc)", "r²SCAN": -1.42, "PBEsol": -1.58, "RPBE": -1.33}, {"member": "Ir (fcc)", "r²SCAN": -1.82, "PBEsol": -1.89, "RPBE": -1.71}], "agreement": {"margin": 0.05, "all methods": {"on_each_member's_sign": {"agree": 3, "disagree": 0}, "on_each_pair's_order": {"agree": 3, "disagree": 0}}, "PBEsol against r²SCAN": {"on_each_member's_sign": {"agree": 3, "disagree": 0}, "on_each_pair's_order": {"agree": 3, "disagree": 0}, "mean_difference": -0.0767, "mean_absolute_difference_as_percent_of_the_mean_size": 5.7, "mean_absolute_difference_in_changes_between_members_as_percent_of_their_mean_size": 15.5}, "RPBE against r²SCAN": {"on_each_member's_sign": {"agree": 3, "disagree": 0}, "on_each_pair's_order": {"agree": 3, "disagree": 0}, "mean_difference": 0.107, "mean_absolute_difference_as_percent_of_the_mean_size": 7.9, "mean_absolute_difference_in_changes_between_members_as_percent_of_their_mean_size": 2.9}}}]}